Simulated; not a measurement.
{"series": "Interstitial O at the ⟨100⟩ edge dislocation in bcc elements", "what_changes": "the host", "about": "These values are gathered from the members' own records, and the series may have further members that aren't given here. A pair of members is compared in the methods that have both. The methods disagree on it if two put it in opposite orders, each by more than any stated margin, and it's otherwise too close to tell if one is within that margin. Signs are counted likewise. A percentage is null where the mean size is within the margin. Agreement between methods doesn't show that they're right.", "quantities": [{"quantity": "the binding energy at the best place found, in eV (positive for attraction)", "methods_and_checks": ["Plane-wave PAW DFT, on periodic arrays of dislocations 1 to 4 nm apart. PBEsol relaxed the structures, or RPBE those of Fe, Co and Ni, and the other methods are single points. This kind of calculation narrowly missed its check against measurements. r²SCAN gave 9 of 13 bindings within a factor of 1.5 (median error 18%), while H in Al, N in Fe, O in Ta and Ag in Al were 36 to 70% too weak. Differences between like cases had 13 of 16 signs right, but a median error of 53%, where 50% was allowed. That covers only the hosts Al, Fe, Ni, Cu, Ag, Ta and W."], "members": [{"member": "Mo", "PBEsol": 3.3, "r²SCAN": 3.35, "RPBE": 3.18}, {"member": "Ta", "PBEsol": 0.8, "r²SCAN": 0.72, "RPBE": 0.84}, {"member": "W", "PBEsol": 4.07, "r²SCAN": 4.3, "RPBE": 3.96}], "agreement": {"margin": 0.03, "all methods": {"on_each_member's_sign": {"agree": 3, "disagree": 0}, "on_each_pair's_order": {"agree": 3, "disagree": 0}}, "r²SCAN against PBEsol": {"on_each_member's_sign": {"agree": 3, "disagree": 0}, "on_each_pair's_order": {"agree": 3, "disagree": 0}, "mean_difference": 0.0667, "mean_absolute_difference_as_percent_of_the_mean_size": 4.4, "mean_absolute_difference_in_changes_between_members_as_percent_of_their_mean_size": 9.5}, "RPBE against PBEsol": {"on_each_member's_sign": {"agree": 3, "disagree": 0}, "on_each_pair's_order": {"agree": 3, "disagree": 0}, "mean_difference": -0.0633, "mean_absolute_difference_as_percent_of_the_mean_size": 3.3, "mean_absolute_difference_in_changes_between_members_as_percent_of_their_mean_size": 4.9}}}]}